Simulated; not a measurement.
{"series": "Single impacts of Ar at 50 eV on bare Si(100), with buckled dimers (p(2×2)), after adding 13.5 F per nm², aimed at point 1 of an evenly scattered sequence", "what_changes": "the angle from the normal", "about": "These values are gathered from the members' own records, and the series may have further members that aren't given here. A pair of members is compared in the methods that have both. The methods disagree on it if two put it in opposite orders, each by more than any stated margin, and it's otherwise too close to tell if one is within that margin. Signs are counted likewise. A percentage is null where the mean size is within the margin. Agreement between methods doesn't show that they're right.", "quantities": [{"quantity": "the share of its energy that the projectile takes away, in %", "methods_and_checks": ["Each value is from one trajectory of a neutral atom into a slab at rest, by Born–Oppenheimer dynamics in VASP in the functional that is named. It hasn't been checked against measurements. The periodic cells are small, which can change what leaves and the damage. Such cells were tested against much larger ones with Ar, on a learned potential. Where either cell lost an atom off its top, both lost as many in about 70%. The counts of broken bonds differed by 28% of their mean. Bonds are judged by distance."], "members": [{"member": "0°", "note": "In r²SCAN: The Ar is reflected, and keeps 1.52 eV (3.0% of its energy). Knocked off the top: SiF₂. Once relaxed, atoms of the slab that have moved by over 1 Å: 3 Si and 11 F (the deepest began 2.4 Å beneath the host's top), of which 5 took a like atom's place (5 with no change of bonds, as when a group turns). The furthest move is 6.68 Å. Bonds between its remaining atoms that are broken: 4 Si–Si and 2 Si–F. New ones: 6 Si–Si and 2 Si–F (1.64 to 2.75 Å). Its own record lists a doubt.", "r²SCAN": 3.0}, {"member": "30°", "note": "In r²SCAN: The Ar is reflected, and keeps 0.61 eV (1.2% of its energy). Nothing else leaves within 702 fs. Once relaxed, atoms of the slab that have moved by over 1 Å: 4 Si and 11 F (the deepest began 2.1 Å beneath the host's top), of which 3 took a like atom's place (3 with no change of bonds, as when a group turns). The furthest move is 4.71 Å. Bonds between its remaining atoms that are broken: 4 Si–F and 3 Si–Si. New ones: 5 Si–F and 2 Si–Si (1.58 to 2.47 Å). Its own record lists a doubt.", "r²SCAN": 1.2}, {"member": "55°", "note": "In r²SCAN: The Ar is reflected, and keeps 9.33 eV (18.7% of its energy). Nothing else leaves within 538 fs. Once relaxed, atoms of the slab that have moved by over 1 Å: 3 Si and 11 F (the deepest began 1.0 Å beneath the host's top), of which 2 took a like atom's place (2 with no change of bonds, as when a group turns). The furthest move is 10.49 Å. Bonds between its remaining atoms that are broken: 3 Si–Si and 2 Si–F. New ones: 3 Si–Si and 1 Si–F (1.60 to 2.68 Å). Still in the cell, but no longer within a bond's length of the slab: F. Its own record lists a doubt.", "r²SCAN": 18.7}, {"member": "75°", "note": "In r²SCAN: The Ar is reflected, and keeps 45.16 eV (90.3% of its energy). Nothing else leaves within 212 fs. No bond is left broken or new.", "r²SCAN": 90.3}]}, {"quantity": "the projectile's greatest depth beneath the host's highest atom, in Å", "methods_and_checks": ["Each value is from one trajectory of a neutral atom into a slab at rest, by Born–Oppenheimer dynamics in VASP in the functional that is named. It hasn't been checked against measurements."], "members": [{"member": "0°", "note": "Its own record lists a doubt.", "r²SCAN": 0.3}, {"member": "30°", "note": "Its own record lists a doubt.", "r²SCAN": 2.03}, {"member": "55°", "note": "Its own record lists a doubt.", "r²SCAN": -1.31}, {"member": "75°", "r²SCAN": -2.39}]}, {"quantity": "the greatest kinetic energy of any of the slab's atoms, in eV", "methods_and_checks": ["Each value is from one trajectory of a neutral atom into a slab at rest, by Born–Oppenheimer dynamics in VASP in the functional that is named. It hasn't been checked against measurements."], "members": [{"member": "0°", "note": "Its own record lists a doubt.", "r²SCAN": 18.5}, {"member": "30°", "note": "Its own record lists a doubt.", "r²SCAN": 11.69}, {"member": "55°", "note": "Its own record lists a doubt.", "r²SCAN": 21.67}, {"member": "75°", "r²SCAN": 3.55}]}, {"quantity": "the potential energy at the step with the greatest force on the projectile, in eV", "methods_and_checks": ["Single points in VASP on structures from one r²SCAN trajectory for each member, counted from the slab at rest and the projectile far away. All the methods share those structures, and what an impact leaves is partly chance, so their agreement doesn't make a jump between members a trend. No such energy has been checked against a measurement."], "members": [{"member": "0°", "note": "Its own record lists a doubt.", "r²SCAN": 16.36, "r²SCAN+rVV10": 16.23, "PBEsol": 15.74, "RPBE": 16.78}, {"member": "30°", "note": "Its own record lists a doubt.", "r²SCAN": 17.98, "r²SCAN+rVV10": 17.8, "PBEsol": 17.17, "RPBE": 18.72}, {"member": "55°", "note": "Its own record lists a doubt.", "r²SCAN": 13.38, "r²SCAN+rVV10": 13.24, "PBEsol": 12.7, "RPBE": 13.78}, {"member": "75°", "r²SCAN": 4.16, "r²SCAN+rVV10": 4.06, "PBEsol": 3.92, "RPBE": 4.48, "HSE06": 4.17}], "agreement": {"margin": 0.2, "all methods": {"on_each_member's_sign": {"agree": 4, "disagree": 0}, "on_each_pair's_order": {"agree": 6, "disagree": 0}}, "r²SCAN+rVV10 against r²SCAN": {"on_each_member's_sign": {"agree": 4, "disagree": 0}, "on_each_pair's_order": {"agree": 6, "disagree": 0}, "mean_difference": -0.137, "mean_absolute_difference_as_percent_of_the_mean_size": 1.1, "mean_absolute_difference_in_changes_between_members_as_percent_of_their_mean_size": 0.6}, "PBEsol against r²SCAN": {"on_each_member's_sign": {"agree": 4, "disagree": 0}, "on_each_pair's_order": {"agree": 6, "disagree": 0}, "mean_difference": -0.587, "mean_absolute_difference_as_percent_of_the_mean_size": 4.5, "mean_absolute_difference_in_changes_between_members_as_percent_of_their_mean_size": 4.0}, "RPBE against r²SCAN": {"on_each_member's_sign": {"agree": 4, "disagree": 0}, "on_each_pair's_order": {"agree": 6, "disagree": 0}, "mean_difference": 0.47, "mean_absolute_difference_as_percent_of_the_mean_size": 3.6, "mean_absolute_difference_in_changes_between_members_as_percent_of_their_mean_size": 2.9}}}, {"quantity": "the lasting energy of the relaxed slab and of all that left it, in eV", "methods_and_checks": ["Single points in VASP on structures from one r²SCAN trajectory for each member, counted from the slab at rest and the projectile far away. All the methods share those structures, and what an impact leaves is partly chance, so their agreement doesn't make a jump between members a trend. No such energy has been checked against a measurement. The periodic cells are small, which can change what leaves and the damage. Such cells were tested against much larger ones with Ar, on a learned potential. Where either cell lost an atom off its top, both lost as many in about 70%. The counts of broken bonds differed by 28% of their mean. Bonds are judged by distance."], "members": [{"member": "0°", "note": "One k-point couples the damage to its periodic images, so each method's value includes +0.30 eV, by which a shifted 2×2 mesh changes r²SCAN's on the same structures. Its own record lists a doubt.", "r²SCAN": 11.01, "r²SCAN+rVV10": 11.16, "PBEsol": 9.38, "RPBE": 9.62}, {"member": "30°", "note": "One k-point couples the damage to its periodic images, so each method's value includes +0.36 eV, by which a shifted 2×2 mesh changes r²SCAN's on the same structures. Its own record lists a doubt.", "r²SCAN": 5.63, "r²SCAN+rVV10": 5.75, "PBEsol": 4.99, "RPBE": 5.03}, {"member": "55°", "note": "One k-point couples the damage to its periodic images, so each method's value includes +0.16 eV, by which a shifted 2×2 mesh changes r²SCAN's on the same structures. Its own record lists a doubt.", "r²SCAN": 7.74, "r²SCAN+rVV10": 7.7, "PBEsol": 6.73, "RPBE": 7.51}, {"member": "75°", "note": "No bond is left broken or new."}], "agreement": {"margin": 0.3, "all methods": {"on_each_member's_sign": {"agree": 3, "disagree": 0}, "on_each_pair's_order": {"agree": 3, "disagree": 0}}, "r²SCAN+rVV10 against r²SCAN": {"on_each_member's_sign": {"agree": 3, "disagree": 0}, "on_each_pair's_order": {"agree": 3, "disagree": 0}, "mean_difference": 0.0767, "mean_absolute_difference_as_percent_of_the_mean_size": 1.3, "mean_absolute_difference_in_changes_between_members_as_percent_of_their_mean_size": 3.5}, "PBEsol against r²SCAN": {"on_each_member's_sign": {"agree": 3, "disagree": 0}, "on_each_pair's_order": {"agree": 3, "disagree": 0}, "mean_difference": -1.09, "mean_absolute_difference_as_percent_of_the_mean_size": 13.5, "mean_absolute_difference_in_changes_between_members_as_percent_of_their_mean_size": 18.4}, "RPBE against r²SCAN": {"on_each_member's_sign": {"agree": 3, "disagree": 0}, "on_each_pair's_order": {"agree": 3, "disagree": 0}, "mean_difference": -0.74, "mean_absolute_difference_as_percent_of_the_mean_size": 9.1, "mean_absolute_difference_in_changes_between_members_as_percent_of_their_mean_size": 21.6}}}]}